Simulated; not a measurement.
{"formula": "GdTa6Cl18", "space_group": "R-3", "property": "Bader charges", "method": {"name": "r²SCAN+rVV10, with Bader's analysis of the density", "program": "our DFT code", "known_error": "In our tests on over 100 crystals, our DFT code's and VASP's mean charges of an element differed by 0.01 e in the median, and by about 0.3 e at most, in perchlorates, where our DFT code's match a calculation with all the electrons."}, "notes": ["Sites are numbered by element in the order of the structure's list, and are given only where an element's atoms differ by 0.05 e or more.", "A Bader charge is not an oxidation state: in a salt it's usually smaller, and in an alloy it also counts how the atoms share the space.", "Our own script averages the atoms' charges, and gives any maximum of the density on a bond between two like atoms of a non-metal or metalloid to those atoms.", "The values leave out spin–orbit coupling.", "The remaining notes are on the crystal's structure and ground state.", "r²SCAN+rVV10 can choose the wrong magnetic order, or give one to a crystal that really has none."], "caution": "The crystal's structure or ground state is in some doubt; see the notes after the results.", "structure": {"cell": {"a": 9.24, "c": 25.341}, "sites": [["Gd", "3a", 0, 0, 0], ["Ta", "18f", 0.0391, 0.1977, 0.5468], ["Cl", "18f", 0.033, 0.2515, 0.9393], ["Cl", "18f", 0.0569, 0.2472, 0.1672], ["Cl", "18f", 0.0457, 0.2324, 0.39]], "relaxed_in": "r²SCAN+rVV10", "starting_structure": "a guess, made by putting other elements into another crystal's structure, and relaxing or resizing it with learned potentials"}, "values": {"mean_charges_e": {"Gd": 2.11, "Ta": 1.51, "Cl": -0.62}, "charges_of_unlike_sites_e": {"Cl1": -0.69, "Cl2": -0.59, "Cl3": -0.58}, "mean_basin_volumes_Å3": {"Gd": 16.3, "Ta": 13.6, "Cl": 27.4}}, "ground_state": {"method": "r²SCAN+rVV10", "program": "our DFT code", "energy_above_hull_meV_per_atom": 0, "magnetic_order": "ferromagnetic", "kind_of_order_is_decided_in_this_method": false}, "notes_on_the_results": {"notes": ["The basins leave out 6% of the cell, where the density is under 0.001 electrons per bohr³.", "The remaining notes are on the crystal's structure and ground state.", "The magnetic order is undecided, since the lowest states are too close to rank with confidence. The spins lie 9.2 Å or more apart and hardly couple, so they would be paramagnetic at all but the lowest temperatures.", "In r²SCAN+rVV10, a gap as narrow as this crystal's is often half the real one, or less."]}, "run_times": {"this_property": ["Our DFT code, r²SCAN+rVV10 single point with Bader charges (25 atoms, 4×4×4 k-mesh, spin-polarised): 95 s on 16 vCPUs (Intel Xeon)."]}}